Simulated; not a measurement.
{"material": "P6₃/mmc V₂AlC(10-10) on P4₂/mnm GeO₂(100)", "family": "metals on semiconductors and insulators", "design": {"substrate": "GeO2", "film": "V2AlC", "fit": 1}, "method": "One abrupt interface between two stoichiometric slabs in vacuum, at 0 K, with the film strained to the substrate. Indices are on the axes of each space group's standard setting. Each crystal was relaxed beforehand in r²SCAN+rVV10 in VASP. The learned potential PET-MAD ranked its faces and endings, and with D3 chose the arrangement, and but for magnetic metals and some other magnets set the film's thinning and inner displacements and each slab's far face, which DFT holds as they are. r²SCAN+rVV10 in our DFT code (PAW, 480 eV, dipole correction) relaxed up to 6 Å on each side of the interface, and the same atoms of each slab alone, for up to three pairs of endings. The values are those of the pair with the highest work of separation less the cost of its two cuts, which is the potential's less what the bare slabs gain in DFT. Band edges are those of the unstrained bulk crystals in HSE06, plus any spin–orbit shift from r²SCAN in VASP, lined up by the atoms' potentials in each slab's middle, and followed to the interface along any field there.", "check_against_measurements": {"summary": "The barriers were compared with published measurements on 249 pairs, whatever face was measured and with a pair's two barriers related by its measured gap, and were 0.45 eV off for electrons and 0.53 for holes (root mean square), with the largest misses on wide gaps. Their differences between two substrates under one metal beat predicting none, though for electrons only narrowly without the gaps of over 5 eV, but those between two metals on one substrate didn't: they were 0.44 eV off against 0.38, though 70% of those measured at 0.2 eV or more had the right sign. The works were compared with those of 62 pairs, mostly from liquid drops on ceramics or glass and then raised by 28% (the median by which the solid metals' calculated surface energies exceed their liquids' measured surface tensions), and were 0.76 J/m² too high on average, most of all on nitrides, SiC and diamond, and their differences were worse than predicting none (1.04 against 0.54 J/m²). The dipole is unchecked. Where two metals' barriers were calculated to differ by 0.65 eV or more, the measured difference was typically a third of that, so a ranking of metals is the calculation's, and may not hold in real contacts. The 25 electron barriers that were calculated at 0.6 eV or less, with 1.5 eV or more for holes, were 0.5 eV too low on average. About a fifth of the library was added after this comparison: most of its magnets, ordered alloys and semimetals, every crystal of over 24 atoms, and those with Pr, Nd or a noble gas. Eleven electron barriers with those metals, seven of them Cr's, were then 0.77 eV off, or 0.43 without Cr on BN, which was 2.2 eV too low. Three more were stopped unfinished.", "properties": {"electron barrier": {"bar": "missed, with an error in a change of substrate of 0.63 eV, against a bar of 0.40 and 1.31 for predicting no change", "least_change_taken_as_resolved": "0.65 eV"}, "hole barrier": {"bar": "missed, with an error in a change of substrate of 0.80 eV, against a bar of 0.40 and 1.71 for predicting no change", "least_change_taken_as_resolved": "0.8 eV"}}, "failed": {"a barrier's change between two metals on one substrate": "an error of 0.44 eV, against a bar of 0.40 and 0.38 for predicting no change", "work of separation": "an error in a change of 1.04 J/m², against a bar of 0.45 and 0.54 for predicting no change"}}, "known_limit": "Against measurements of liquid metals on crystals with a gap, this method's works of separation did worse than predicting no change. They are those of ideal, clean faces, and can be many times the measured ones, above all on diamond, SiC and nitrides.", "warnings": ["Nothing tests how far the two crystals would react in time, or whether this interface could be grown. Other faces, endings or oxygen contents can give very different values."], "caution": "Some of these results are doubtful; see the notes after them.", "substrate": {"formula": "GeO2", "space_group": "P4_2/mnm", "lattice_lengths_A": [4.4, 4.4, 2.875], "face": "(100)", "cells_in_the_ending": 1, "outer_planes_before_relaxing": "O, Ge at 0.9 Å, O at 1.7 Å, O at 2.2 Å", "on_the_relaxed_bare_face": "each element's outermost atom lies at a depth of 0.0 Å for O and 1.0 Å for Ge", "hse06_gap_eV": 3.75, "r2scan_rvv10_gap_without_spin_orbit_coupling_eV": 2.51, "spin_orbit_coupling_included": true, "bare_ionisation_energy_eV": 9.57, "bare_electron_affinity_eV": 5.82}, "film": {"formula": "V2AlC", "space_group": "P6_3/mmc", "lattice_lengths_A": [2.88, 2.88, 13.097], "face": "(10-10)", "cells_in_the_ending": 1, "outer_planes_before_relaxing": "Al, V₂ at 0.8 Å, C₂ at 1.7 Å, V₂Al at 2.5 Å", "on_the_relaxed_bare_face": "each element's outermost atom lies at a depth of 0.0 Å for Al, 0.9 Å for V and 1.4 Å for C", "note": "The lattice lengths are the unstrained crystal's, and the bare levels the strained film's.", "bare_work_function_eV": 4.36}, "fit": "1 cell of V₂AlC(10-10) on 3 of GeO₂(100), with [1-210] along [001], in 37.9 Å² and 112 atoms; the film is strained by +0.8% and −0.1% in the plane and +0.1% along its normal", "values": {"electron_barrier_eV": -0.06, "hole_barrier_eV": 3.81, "work_of_separation_J_per_m2": 2.19, "shortest_distance_across_A": 1.76, "interface_dipole_eV": -1.4}, "standard_errors": {"electron_barrier_eV": 0.2, "hole_barrier_eV": 0.2, "interface_dipole_eV": 0.2}, "definitions": {"electron_barrier_eV": "The substrate's conduction edge less the Fermi level.", "hole_barrier_eV": "The Fermi level less the substrate's valence edge.", "work_of_separation_J_per_m2": "The energy to part the interface into two relaxed slabs, with the film still strained.", "shortest_distance_across_A": "The shortest distance between an atom of the substrate and one of the film.", "interface_dipole_eV": "How far joining raises the film's levels against the substrate's, from where a common vacuum level puts them.", "standard_errors": "Rough allowances for tied endings, a field in a slab, charge in r²SCAN's bands or a semimetal's gap on the k-mesh. They aren't statistical, and leave out the method's own error."}, "search": ["the learned potential PET-MAD, with D3's dispersion, relaxed 32 placings, and has a work of separation of 2.16 J/m² for this one", "GeO₂ ends, before relaxing and in one cell of its face, in O, Ge at 0.9 Å, O at 1.7 Å, O at 2.2 Å", "V₂AlC ends, before relaxing and in one cell of its face, in Al, V₂ at 0.8 Å, C₂ at 1.7 Å, V₂Al at 2.5 Å"], "other_endings": [], "bonding": "shortest distance across 1.76 Å (Al–O, the film's atom first); contacts within 1.17 times their covalent radii and 0.7 Å of both atoms' shortest: Al–O 5.3 per nm² at 1.76 Å, V–O 10.5 per nm² at 2.01–2.02 Å", "structure": {"cell_A": [[2.875, 0.0, 0.0], [0.0, 13.199, 0.0], [0.0, 0.0, 44.8]], "symbols": "O Ge O O Ge O O Ge O O Ge O O Ge O O Ge O O Ge O O Ge O O Ge O O Ge O O Ge O O Ge O O Ge O O Ge O O Ge O O Ge O O Ge O O Ge O O Ge O O Ge O O Ge O O Ge O O Ge O O Ge O Al V V C C V V Al V V Al C C V V Al V V Al C C V V Al V V Al C C V V Al V V Al C C V V Al", "substrate_atoms": 72, "positions_from_the_learned_potential_A": [[2.87, 1.6, 6.53], [1.44, 2.12, 7.5], [0.0, 3.2, 8.28], [1.44, 0.92, 8.89], [0.0, 0.0, 9.7], [1.44, 3.54, 10.55], [2.88, 1.34, 11.05], [1.44, 2.2, 11.91], [0.0, 3.06, 12.76], [1.44, 0.86, 13.25], [0.0, 0.0, 14.11], [1.44, 3.54, 14.96], [0.0, 1.34, 15.45], [1.44, 2.2, 16.31], [0.0, 3.06, 17.16], [1.44, 0.86, 17.65], [0.0, 0.0, 18.51], [1.44, 3.56, 19.37], [0.0, 1.34, 19.88], [1.44, 2.25, 20.68], [0.0, 3.07, 21.57], [1.44, 0.92, 22.1], [2.87, 0.02, 22.84], [1.35, 1.64, 24.96], [2.87, 6.0, 6.53], [1.44, 6.52, 7.5], [0.0, 7.6, 8.28], [1.44, 5.32, 8.89], [0.0, 4.4, 9.7], [1.44, 7.94, 10.55], [2.88, 5.74, 11.05], [1.44, 6.6, 11.91], [0.0, 7.46, 12.76], [1.44, 5.26, 13.25], [0.0, 4.4, 14.11], [1.44, 7.94, 14.96], [0.0, 5.74, 15.45], [1.44, 6.6, 16.31], [0.0, 7.46, 17.16], [1.44, 5.26, 17.65], [0.0, 4.4, 18.51], [1.44, 7.95, 19.39], [0.0, 5.73, 19.89], [1.44, 6.59, 20.71], [0.01, 7.47, 21.57], [1.44, 5.33, 22.16], [2.88, 4.41, 23.0], [1.47, 8.21, 23.91], [2.87, 10.4, 6.53], [1.44, 10.92, 7.5], [0.0, 12.0, 8.28], [1.44, 9.72, 8.89], [0.0, 8.8, 9.7], [1.44, 12.34, 10.55], [2.88, 10.14, 11.05], [1.44, 11.0, 11.91], [0.0, 11.85, 12.76], [1.44, 9.65, 13.25], [0.0, 8.8, 14.11], [1.44, 12.34, 14.96], [0.0, 10.14, 15.45], [1.44, 11.0, 16.31], [0.0, 11.85, 17.16], [1.44, 9.65, 17.65], [0.0, 8.8, 18.51], [1.44, 12.35, 19.39], [0.0, 10.14, 19.88], [1.44, 10.99, 20.7], [2.88, 11.9, 21.57], [1.45, 9.78, 22.13], [0.03, 8.72, 22.9], [1.34, 11.29, 24.95], [1.34, 6.51, 38.27], [2.79, 8.69, 37.45], [2.78, 4.34, 37.46], [1.34, 3.1, 36.95], [1.35, 9.93, 36.95], [2.78, 10.92, 36.01], [2.78, 2.11, 36.01], [2.78, 6.52, 35.94], [1.34, 8.7, 35.19], [1.34, 4.34, 35.19], [1.34, 13.12, 35.23], [2.78, 3.18, 34.36], [2.78, 9.86, 34.36], [1.34, 10.97, 33.52], [1.34, 2.07, 33.52], [1.34, 6.52, 33.52], [2.78, 8.7, 32.74], [2.78, 4.34, 32.74], [2.78, 13.12, 32.73], [1.34, 3.22, 31.9], [1.34, 9.82, 31.9], [2.78, 10.96, 31.06], [2.78, 2.09, 31.05], [2.78, 6.52, 31.05], [1.34, 8.69, 30.28], [1.34, 4.35, 30.27], [1.34, 13.12, 30.22], [2.78, 3.23, 29.42], [2.78, 9.81, 29.43], [1.34, 10.94, 28.56], [1.35, 2.1, 28.53], [1.34, 6.52, 28.62], [2.78, 8.67, 27.83], [2.78, 4.36, 27.81], [2.78, 13.11, 27.68], [1.35, 3.43, 26.89], [1.33, 9.62, 26.95], [2.77, 10.81, 26.22], [2.79, 2.24, 26.19], [1.31, 13.06, 25.16]], "relaxed_positions_A": [[2.87, 1.6, 6.53], [1.44, 2.12, 7.5], [0.0, 3.2, 8.28], [1.44, 0.92, 8.89], [0.0, 0.0, 9.7], [1.44, 3.54, 10.55], [2.88, 1.34, 11.05], [1.44, 2.2, 11.91], [0.0, 3.06, 12.76], [1.44, 0.86, 13.25], [0.0, 0.0, 14.11], [1.44, 3.54, 14.96], [0.0, 1.34, 15.45], [1.44, 2.2, 16.31], [0.0, 3.06, 17.16], [1.44, 0.86, 17.65], [0.0, 0.0, 18.51], [1.44, 3.55, 19.35], [-0.0, 1.35, 19.84], [1.44, 2.22, 20.69], [-0.0, 3.09, 21.54], [1.43, 0.93, 22.09], [2.87, 0.02, 22.89], [1.36, 1.49, 25.04], [2.87, 6.0, 6.53], [1.44, 6.52, 7.5], [0.0, 7.6, 8.28], [1.44, 5.32, 8.89], [0.0, 4.4, 9.7], [1.44, 7.94, 10.55], [2.88, 5.74, 11.05], [1.44, 6.6, 11.91], [0.0, 7.46, 12.76], [1.44, 5.26, 13.25], [0.0, 4.4, 14.11], [1.44, 7.94, 14.96], [0.0, 5.74, 15.45], [1.44, 6.6, 16.31], [0.0, 7.46, 17.16], [1.44, 5.26, 17.65], [0.0, 4.4, 18.51], [1.44, 7.93, 19.35], [0.0, 5.73, 19.87], [1.44, 6.59, 20.71], [0.01, 7.48, 21.55], [1.44, 5.33, 22.13], [2.88, 4.4, 22.97], [1.45, 8.22, 23.88], [2.87, 10.4, 6.53], [1.44, 10.92, 7.5], [0.0, 12.0, 8.28], [1.44, 9.72, 8.89], [0.0, 8.8, 9.7], [1.44, 12.34, 10.55], [2.88, 10.14, 11.05], [1.44, 11.0, 11.91], [0.0, 11.85, 12.76], [1.44, 9.65, 13.25], [0.0, 8.8, 14.11], [1.44, 12.34, 14.96], [0.0, 10.14, 15.45], [1.44, 11.0, 16.31], [0.0, 11.85, 17.16], [1.44, 9.65, 17.65], [0.0, 8.8, 18.51], [1.44, 12.33, 19.34], [-0.0, 10.14, 19.85], [1.44, 11.0, 20.7], [2.87, 11.9, 21.52], [1.44, 9.78, 22.12], [0.01, 8.74, 22.9], [1.36, 11.3, 25.02], [1.36, 6.42, 38.42], [2.8, 8.6, 37.61], [2.8, 4.25, 37.61], [1.36, 3.02, 37.1], [1.36, 9.84, 37.1], [2.8, 10.83, 36.17], [2.79, 2.02, 36.16], [2.79, 6.43, 36.09], [1.36, 8.61, 35.35], [1.36, 4.25, 35.35], [1.36, 13.03, 35.38], [2.79, 3.09, 34.52], [2.79, 9.77, 34.52], [1.35, 10.88, 33.68], [1.35, 1.98, 33.68], [1.35, 6.43, 33.68], [2.79, 8.61, 32.89], [2.79, 4.26, 32.89], [2.79, 13.03, 32.88], [1.35, 3.13, 32.05], [1.35, 9.73, 32.05], [2.79, 10.86, 31.2], [2.79, 2.0, 31.19], [2.79, 6.43, 31.19], [1.35, 8.6, 30.41], [1.35, 4.26, 30.41], [1.35, 13.03, 30.37], [2.79, 3.14, 29.56], [2.79, 9.72, 29.57], [1.35, 10.83, 28.69], [1.35, 2.03, 28.68], [1.35, 6.43, 28.71], [2.79, 8.59, 27.95], [2.79, 4.26, 27.94], [2.79, 13.02, 27.89], [1.36, 3.34, 27.01], [1.35, 9.53, 27.04], [2.79, 10.74, 26.31], [2.8, 2.11, 26.31], [1.35, 12.99, 25.53]], "largest_force_eV_per_A": 0.19}, "notes_on_the_results": {"warnings": ["The Fermi level has reached r²SCAN's own conduction band, whose carriers hold it back, so the barriers are less sure. The edges are read just behind the relaxed atoms.", "A negative barrier's size isn't reliable, since the edges were corrected after the charge had settled, and the k-mesh misses the band's extremum. It means that there is little or no barrier, and that the other is about the gap.", "The joined cell has rearranged, moving an atom of O in GeO₂ by 2.4 Å, and another search could end elsewhere.", "The crystals have begun to react or mix, and the values include that. These atoms have lost at least half of their shortest bonds to their own crystal, and are bonded to the other: 2 O of GeO₂ (from Ge to Al)."]}, "run_times": ["structure search with the learned potential PET-MAD and D3 (112 atoms): 344 s on 16 vCPUs (AMD EPYC).", "r²SCAN+rVV10 potentials and edges of a bulk crystal in our DFT code (6 atoms): 4 s on 16 vCPUs (AMD EPYC).", "HSE06 band edges of a bulk crystal in our DFT code (6 atoms): 5 s on 16 vCPUs (AMD EPYC).", "r²SCAN+rVV10 relaxation of a slab in our DFT code, 3 runs (40 to 112 atoms): 51 to 463 s each on 16 vCPUs (AMD EPYC, Intel Xeon).", "r²SCAN+rVV10 single point of a slab in our DFT code, 3 runs (40 to 112 atoms): 47 to 471 s each on 16 vCPUs (Intel Xeon)."]}